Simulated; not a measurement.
{"material": "Cmcm ZrGe₂(010) on Pnma Bi₂S₃(100)", "family": "metals on semiconductors and insulators", "design": {"substrate": "Bi2S3", "film": "ZrGe2", "fit": 1}, "method": "One abrupt interface between two stoichiometric slabs in vacuum, at 0 K, with the film strained to the substrate. Indices are on the axes of each space group's standard setting. Each crystal was relaxed beforehand in r²SCAN+rVV10 in VASP. The learned potential PET-MAD ranked its faces and endings, and with D3 chose the arrangement, and but for magnetic metals and some other magnets set the film's thinning and inner displacements and each slab's far face, which DFT holds as they are. r²SCAN+rVV10 in our DFT code (PAW, 480 eV, dipole correction) relaxed up to 6 Å on each side of the interface, and the same atoms of each slab alone, for up to three pairs of endings. The values are those of the pair with the highest work of separation less the cost of its two cuts, which is the potential's less what the bare slabs gain in DFT. Band edges are those of the unstrained bulk crystals in HSE06, plus any spin–orbit shift, lined up by the atoms' potentials in each slab's middle, and followed to the interface along any field there. The spin–orbit shifts of Bi₂S₃ are HSE06's own, on that build. They're how far the whole zone's edges move, against the mean potential, when the coupling is turned on.", "check_against_measurements": {"summary": "The barriers were compared with published measurements on 249 pairs, whatever face was measured and with a pair's two barriers related by its measured gap, and were 0.45 eV off for electrons and 0.53 for holes (root mean square), with the largest misses on wide gaps. Their differences between two substrates under one metal beat predicting none, though for electrons only narrowly without the gaps of over 5 eV, but those between two metals on one substrate didn't: they were 0.44 eV off against 0.38, though 70% of those measured at 0.2 eV or more had the right sign. The works were compared with those of 62 pairs, mostly from liquid drops on ceramics or glass and then raised by 28% (the median by which the solid metals' calculated surface energies exceed their liquids' measured surface tensions), and were 0.76 J/m² too high on average, most of all on nitrides, SiC and diamond, and their differences were worse than predicting none (1.04 against 0.54 J/m²). The dipole is unchecked. Where two metals' barriers were calculated to differ by 0.65 eV or more, the measured difference was typically a third of that, so a ranking of metals is the calculation's, and may not hold in real contacts. The 25 electron barriers that were calculated at 0.6 eV or less, with 1.5 eV or more for holes, were 0.5 eV too low on average. About a fifth of the library was added after this comparison: most of its magnets, ordered alloys and semimetals, every crystal of over 24 atoms, and those with Pr, Nd or a noble gas. Eleven electron barriers with those metals, seven of them Cr's, were then 0.77 eV off, or 0.43 without Cr on BN, which was 2.2 eV too low. Three more were stopped unfinished.", "properties": {"electron barrier": {"bar": "missed, with an error in a change of substrate of 0.63 eV, against a bar of 0.40 and 1.31 for predicting no change", "least_change_taken_as_resolved": "0.65 eV"}, "hole barrier": {"bar": "missed, with an error in a change of substrate of 0.80 eV, against a bar of 0.40 and 1.71 for predicting no change", "least_change_taken_as_resolved": "0.8 eV"}}, "failed": {"a barrier's change between two metals on one substrate": "an error of 0.44 eV, against a bar of 0.40 and 0.38 for predicting no change", "work of separation": "an error in a change of 1.04 J/m², against a bar of 0.45 and 0.54 for predicting no change"}}, "known_limit": "Against measurements of liquid metals on crystals with a gap, this method's works of separation did worse than predicting no change. They are those of ideal, clean faces, and can be many times the measured ones, above all on diamond, SiC and nitrides.", "warnings": ["Nothing tests how far the two crystals would react in time, or whether this interface could be grown. Other faces, endings or oxygen contents can give very different values."], "caution": "Some of these results are doubtful; see the notes after them.", "substrate": {"formula": "Bi2S3", "space_group": "Pnma", "lattice_lengths_A": [11.379, 3.986, 11.102], "face": "(100)", "cells_in_the_ending": 1, "outer_planes_before_relaxing": "S, Bi at 0.6 Å, S at 1.0 Å, S at 1.9 Å", "on_the_relaxed_bare_face": "each element's outermost atom lies at a depth of 0.0 Å for S and 0.8 Å for Bi", "hse06_gap_eV": 1.47, "r2scan_rvv10_gap_without_spin_orbit_coupling_eV": 1.64, "spin_orbit_coupling_included": true, "bare_ionisation_energy_eV": 6.13, "bare_electron_affinity_eV": 4.66}, "film": {"formula": "ZrGe2", "space_group": "Cmcm", "lattice_lengths_A": [3.81, 15.131, 3.762], "face": "(010)", "cells_in_the_ending": 1, "outer_planes_before_relaxing": "Zr, Ge at 0.7 Å, Ge at 2.5 Å", "on_the_relaxed_bare_face": "each element's outermost atom lies at a depth of 0.0 Å for Ge and 0.1 Å for Zr", "note": "The lattice lengths are the unstrained crystal's, and the bare levels the strained film's.", "bare_work_function_eV": 3.63}, "fit": "3 cells of ZrGe₂(010) on 1 of Bi₂S₃(100), with [100] along [010], in 44.3 Å² and 76 atoms; the film is strained by +4.6% and −1.6% in the plane and −1.1% along its normal", "values": {"electron_barrier_eV": null, "hole_barrier_eV": null, "work_of_separation_J_per_m2": 1.3, "shortest_distance_across_A": 2.54, "interface_dipole_eV": null}, "standard_errors": {"electron_barrier_eV": null, "hole_barrier_eV": null, "interface_dipole_eV": null}, "definitions": {"electron_barrier_eV": "The substrate's conduction edge less the Fermi level.", "hole_barrier_eV": "The Fermi level less the substrate's valence edge.", "work_of_separation_J_per_m2": "The energy to part the interface into two relaxed slabs, with the film still strained.", "shortest_distance_across_A": "The shortest distance between an atom of the substrate and one of the film.", "interface_dipole_eV": "How far joining raises the film's levels against the substrate's, from where a common vacuum level puts them.", "standard_errors": "Rough allowances for tied endings, a field in a slab, charge in r²SCAN's bands or a semimetal's gap on the k-mesh. They aren't statistical, and leave out the method's own error."}, "search": ["the learned potential PET-MAD, with D3's dispersion, relaxed 30 placings of 3 pairs of endings, and has a work of separation of 1.31 J/m² for this one", "Bi₂S₃ ends, before relaxing and in one cell of its face, in S, Bi at 0.6 Å, S at 1.0 Å, S at 1.9 Å", "ZrGe₂ ends, before relaxing and in one cell of its face, in Zr, Ge at 0.7 Å, Ge at 2.5 Å"], "other_endings": null, "bonding": "shortest distance across 2.54 Å (Zr–S, the film's atom first); contacts within 1.17 times their covalent radii and 0.7 Å of both atoms' shortest: Zr–S 9.0 per nm² at 2.54–2.71 Å, Ge–Bi 2.3 per nm² at 3.04 Å", "structure": {"cell_A": [[3.986, 0.0, 0.0], [0.0, 11.102, 0.0], [0.0, 0.0, 50.4]], "symbols": "S Bi S S Bi Bi S S Bi S S Bi S S Bi Bi S S Bi S S Bi S S Bi Bi S S Bi S S Bi S S Bi Bi S S Bi S Ge Ge Zr Ge Ge Zr Ge Ge Zr Ge Ge Zr Ge Ge Zr Ge Ge Zr Ge Ge Zr Ge Ge Zr Ge Ge Zr Ge Ge Zr Ge Ge Zr Ge Ge Zr", "substrate_atoms": 40, "positions_from_the_learned_potential_A": [[0.99, 2.11, 6.89], [2.98, 0.49, 7.65], [2.98, 5.05, 7.85], [0.99, 9.66, 8.87], [0.99, 3.84, 9.06], [2.98, 7.55, 9.64], [2.98, 1.47, 9.99], [0.99, 6.19, 10.82], [0.99, 10.81, 11.22], [2.98, 9.01, 11.87], [1.0, 3.41, 12.68], [2.99, 5.19, 13.3], [2.99, 0.63, 13.73], [1.0, 6.98, 14.56], [1.0, 1.94, 14.96], [2.99, 9.17, 15.29], [2.99, 4.12, 15.68], [1.0, 10.47, 16.51], [1.0, 5.91, 16.95], [2.99, 7.69, 17.56], [1.0, 2.14, 18.37], [2.99, 0.36, 18.99], [2.99, 4.92, 19.42], [1.0, 9.67, 20.25], [1.0, 3.62, 20.65], [2.99, 7.49, 20.98], [2.99, 1.43, 21.37], [1.0, 6.18, 22.2], [1.0, 10.74, 22.64], [2.99, 8.96, 23.25], [1.12, 2.96, 24.27], [3.03, 4.77, 24.2], [3.21, 0.36, 25.71], [1.29, 6.26, 25.68], [1.22, 1.65, 26.94], [2.7, 8.78, 26.07], [3.21, 3.49, 28.36], [1.24, 10.89, 28.9], [1.22, 5.61, 28.28], [3.21, 7.51, 28.56], [1.23, 11.0, 43.51], [3.22, 1.75, 43.48], [1.23, 1.75, 41.21], [3.22, 11.0, 40.79], [3.23, 1.75, 38.92], [1.23, 11.0, 38.23], [3.22, 11.0, 36.07], [1.23, 1.75, 36.04], [3.22, 1.73, 33.89], [1.23, 11.01, 33.09], [1.23, 1.77, 31.29], [3.22, 10.99, 30.67], [1.23, 3.6, 43.51], [3.22, 5.45, 43.48], [1.23, 5.45, 41.21], [3.22, 3.6, 40.79], [3.23, 5.45, 38.92], [1.23, 3.6, 38.23], [3.22, 3.6, 36.07], [1.23, 5.45, 36.04], [3.23, 5.44, 33.93], [1.23, 3.57, 33.15], [1.22, 5.43, 31.33], [3.22, 3.6, 30.92], [1.23, 7.3, 43.51], [3.22, 9.15, 43.48], [1.23, 9.15, 41.21], [3.22, 7.3, 40.79], [3.23, 9.15, 38.92], [1.23, 7.3, 38.23], [3.22, 7.3, 36.07], [1.23, 9.15, 36.04], [3.23, 9.17, 33.89], [1.23, 7.3, 33.21], [1.23, 9.13, 31.35], [3.22, 7.28, 31.06]], "relaxed_positions_A": [[0.99, 2.11, 6.89], [2.98, 0.49, 7.65], [2.98, 5.05, 7.85], [0.99, 9.66, 8.87], [0.99, 3.84, 9.06], [2.98, 7.55, 9.64], [2.98, 1.47, 9.99], [0.99, 6.19, 10.82], [0.99, 10.81, 11.22], [2.98, 9.01, 11.87], [1.0, 3.41, 12.68], [2.99, 5.19, 13.3], [2.99, 0.63, 13.73], [1.0, 6.98, 14.56], [1.0, 1.94, 14.96], [2.99, 9.17, 15.29], [2.99, 4.12, 15.68], [1.0, 10.47, 16.51], [1.0, 5.91, 16.95], [2.99, 7.69, 17.56], [1.0, 2.14, 18.37], [2.99, 0.36, 18.99], [2.99, 4.92, 19.42], [1.0, 9.67, 20.25], [1.0, 3.62, 20.65], [2.99, 7.49, 20.98], [2.99, 1.43, 21.37], [1.0, 6.18, 22.2], [1.0, 10.74, 22.64], [2.99, 8.96, 23.25], [1.1, 2.87, 24.19], [3.0, 4.68, 24.2], [3.22, 0.3, 25.65], [1.27, 6.28, 25.65], [1.23, 1.62, 26.86], [2.73, 8.68, 26.11], [3.24, 3.47, 28.34], [1.25, 10.83, 28.81], [1.26, 5.54, 28.26], [3.25, 7.48, 28.55], [1.23, 10.99, 43.56], [3.22, 1.74, 43.53], [1.22, 1.74, 41.26], [3.21, 10.99, 40.85], [3.22, 1.74, 38.97], [1.23, 10.99, 38.28], [3.22, 10.99, 36.12], [1.23, 1.74, 36.1], [3.22, 1.73, 33.92], [1.23, 11.01, 33.13], [1.23, 1.73, 31.27], [3.23, 10.97, 30.62], [1.23, 3.59, 43.56], [3.22, 5.44, 43.53], [1.22, 5.44, 41.26], [3.21, 3.59, 40.85], [3.22, 5.44, 38.97], [1.23, 3.59, 38.28], [3.22, 3.59, 36.12], [1.23, 5.44, 36.1], [3.22, 5.42, 33.97], [1.23, 3.57, 33.19], [1.23, 5.43, 31.29], [3.22, 3.56, 30.94], [1.23, 7.29, 43.56], [3.22, 9.14, 43.53], [1.22, 9.14, 41.26], [3.21, 7.29, 40.85], [3.22, 9.14, 38.97], [1.23, 7.29, 38.28], [3.22, 7.29, 36.12], [1.23, 9.14, 36.1], [3.22, 9.16, 33.93], [1.22, 7.28, 33.27], [1.23, 9.14, 31.36], [3.22, 7.31, 31.09]], "largest_force_eV_per_A": 0.05}, "notes_on_the_results": {"warnings": ["The Fermi level has reached r²SCAN's own conduction band, whose carriers hold it back, so the barriers are less sure. The edges are read just behind the relaxed atoms.", "The joined cell has rearranged, moving an atom of S in Bi₂S₃ by 1.5 Å, and another search could end elsewhere.", "The crystals have begun to react or mix, and the values include that. These atoms have lost at least half of their shortest bonds to their own crystal, and are bonded to the other: 1 S of Bi₂S₃ (from Bi to Zr).", "The comparison with measurements had no search of the whole zone, and took every spin–orbit shift from r²SCAN, so it doesn't test how the edges of Bi₂S₃ are found here."], "why_null": "Values of electron_barrier_eV, hole_barrier_eV, interface_dipole_eV and other_endings that aren't known to be sound are left out."}, "run_times": ["structure search with the learned potential PET-MAD and D3 (76 atoms): 172 s on 16 vCPUs (AMD EPYC).", "r²SCAN+rVV10 potentials and edges of a bulk crystal in our DFT code (20 atoms): 10 s on 16 vCPUs (Intel Xeon).", "HSE06 band edges of a bulk crystal in our DFT code (20 atoms): 10 s on 60 vCPUs (AMD EPYC).", "r²SCAN+rVV10 relaxation of a slab in our DFT code, 7 runs (36 to 76 atoms): 42 to 267 s each on 16 vCPUs (AMD EPYC, Intel Xeon).", "r²SCAN+rVV10 single point of a slab in our DFT code, 7 runs (36 to 76 atoms): 50 to 585 s each on 16 vCPUs (AMD EPYC, Intel Xeon).", "HSE06 band edges of Bi₂S₃, at listed points and over the zone, in our DFT code (20 atoms): 26 s on 16 vCPUs (AMD EPYC).", "HSE06 band edges of Bi₂S₃ over the zone, without and with spin–orbit coupling, each started from r²SCAN, in our DFT code (20 atoms): 191 s on 16 vCPUs (Intel Xeon)."]}